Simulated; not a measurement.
{"property": "segregation of a dopant, solute or vacancy to a planar fault", "host": "GaN", "host_structure": "wurtzite", "fault": "prismatic stacking fault on (1 1 -2 0), with a shift of 1/2[1 -1 0 1]", "guest": "Si on a site of Ga, at a charge of +1", "series": ["Guests on sites of Ga at the prismatic stacking fault on (1 1 -2 0), with a shift of 1/2[1 -1 0 1] in wurtzite GaN"], "definition": "A segregation energy is that of the cell with the guest at a site, less that with it at the reference, 12.0 Å from the fault's middle. A negative one means that the fault binds the guest. The cell has a uniform background of opposite charge, and no free carriers. The record is for this charge alone, which needn't be the stable one.", "method": "r²SCAN, with plane waves and PAW, in a fixed periodic cell of 240 sites, in which the faults lie 24 Å apart and the guest 10.4 Å from its images. The learned potential PET-MAD, which knows no charge, relaxed 24 starts, with the guest or its neighbours pushed off each site. r²SCAN relaxed every atom, from each ideal site, shaken and without symmetry. The plane waves faded out smoothly about a cutoff of 510 eV, with Gaussian smearing of 0.01 eV, and energies are taken to zero width. The k-mesh was 2×2×1, shifted off Γ. The DFT code's search for lower electronic states ran on each final structure, and included magnetic ones. HSE06 and PBEsol repeated the main sites as single points on r²SCAN's structures, at 480 and 480 eV. The structures were scaled by 1.000 for PBEsol, which brings the pure host to that functional's own volume. There is no spin–orbit coupling, and no vibration or temperature. Neighbours are listed out to 2.37 Å, or to 1.22 times the nearest one's distance if that is more.", "known_errors": "No segregation energy has been checked against a measurement. Wider or longer cells moved ten guests' energies by 0.003 eV (3%) on average, and at most by 0.019. A search with about three times the starts, and harder shakes, changed one of 32 cases drawn at random by over 0.01 eV: an interstitial H, by 0.08. None of those guests had a lone pair.", "segregation_energy_on_the_site_nearest_the_fault's_middle_eV": {"r2SCAN": 0.037, "HSE06": 0.017, "PBEsol": 0.021}, "agreement": "The methods agree on the sign. They span 0.02, or 80% of their mean size.", "lowest_site_near_the_fault": {"height_ang": 2.47, "segregation_energy_eV": {"r2SCAN": -0.208, "HSE06": -0.208, "PBEsol": -0.194}}, "sites": [{"height_ang": 0.92, "segregation_energy_eV": {"r2SCAN": 0.037, "HSE06": 0.017, "PBEsol": 0.021}, "r2SCAN": {"without_the_guest": {"neighbours_ang": "1 N at 1.914, 1 N at 1.942, 1 N at 1.960, 1 N at 2.017", "bader_charge_e": 1.65}, "neighbours_ang": "1 N at 1.766, 1 N at 1.773, 1 N at 1.791, 1 N at 1.802", "move_off_the_site_ang": 0.07, "bader_charge_e": 3.12, "gap_on_a_mesh_that_misses_the_band_edges_eV": 3.11}}, {"height_ang": 2.47, "segregation_energy_eV": {"r2SCAN": -0.208, "HSE06": -0.208, "PBEsol": -0.194}, "r2SCAN": {"without_the_guest": {"neighbours_ang": "1 N at 1.902, 1 N at 1.936, 1 N at 1.945, 1 N at 1.954", "bader_charge_e": 1.68}, "neighbours_ang": "1 N at 1.748, 1 N at 1.776, 2 N at 1.786", "move_off_the_site_ang": 0.02, "bader_charge_e": 3.15, "gap_on_a_mesh_that_misses_the_band_edges_eV": 3.11}}, {"height_ang": 4.07, "segregation_energy_eV": {"r2SCAN": 0.016}, "r2SCAN": {"without_the_guest": {"neighbours_ang": "2 N at 1.945, 2 N at 1.950", "bader_charge_e": 1.67}, "neighbours_ang": "3 N at 1.780, 1 N at 1.786", "move_off_the_site_ang": 0.0, "bader_charge_e": 3.14, "gap_on_a_mesh_that_misses_the_band_edges_eV": 3.1}}, {"height_ang": 5.66, "segregation_energy_eV": {"r2SCAN": -0.011}, "r2SCAN": {"without_the_guest": {"neighbours_ang": "3 N at 1.945, 1 N at 1.954", "bader_charge_e": 1.67}, "neighbours_ang": "3 N at 1.779, 1 N at 1.789", "move_off_the_site_ang": 0.01, "bader_charge_e": 3.14, "gap_on_a_mesh_that_misses_the_band_edges_eV": 3.09}}, {"height_ang": -10.44, "segregation_energy_eV": {"r2SCAN": 0.001}, "r2SCAN": {"without_the_guest": {"neighbours_ang": "3 N at 1.946, 1 N at 1.953", "bader_charge_e": 1.67}, "neighbours_ang": "3 N at 1.780, 1 N at 1.789", "move_off_the_site_ang": 0.0, "bader_charge_e": 3.14, "gap_on_a_mesh_that_misses_the_band_edges_eV": 3.05}}, {"height_ang": 12.03, "role": "the reference", "stands_at_eV": 0.0, "r2SCAN": {"without_the_guest": {"neighbours_ang": "3 N at 1.946, 1 N at 1.953", "bader_charge_e": 1.67}, "neighbours_ang": "3 N at 1.780, 1 N at 1.789", "move_off_the_site_ang": 0.0, "bader_charge_e": 3.14, "gap_on_a_mesh_that_misses_the_band_edges_eV": 3.05}}], "clean_fault_r2SCAN": {"energy_mJ_per_m2": 1021, "expansion_along_the_normal_ang": 0.185, "volume_for_each_site_ang3": 11.47}, "perfect_crystal_r2SCAN": {"space_group": "P6_3mc (186)", "unstrained_cell_to_which_the_indices_refer": {"a_ang": 3.184, "b_ang": 3.184, "c_ang": 5.184, "alpha": 90.0, "beta": 90.0, "gamma": 120.0}, "bulk_modulus_at_fixed_shape_and_sites_GPa": 197, "unstrained_gap_eV": 2.37}, "structures_r2SCAN": {"about": "The atoms are those nearest the guest, in Å from it, with z along the fault's normal.", "cell_ang": [[10.369, 0.0, 0.0], [0.0, 11.029, 0.0], [-2.592, 0.0, 24.063]], "at_a_height_of_0.92_ang": ["Si 0.000 0.000 0.000", "N 0.595 0.879 1.411", "N -1.771 0.089 0.011", "N 0.598 0.181 -1.678", "N 0.596 -1.699 0.066", "Ga -0.023 -1.808 -1.839", "Ga -0.017 0.019 3.148", "Ga 2.602 -1.777 0.030", "Ga -2.564 0.974 1.557", "Ga -0.018 -2.720 1.596", "Ga -0.015 2.775 1.520", "Ga 2.591 0.089 -1.814", "Ga -2.575 0.051 -1.840", "Ga 2.583 0.981 1.545", "Ga -2.589 -1.848 0.008", "N -1.950 -1.857 -1.831", "N 3.263 0.109 0.011", "Ga -0.016 1.011 -3.349"], "at_the_reference": ["Si 0.000 0.000 0.000", "N 0.588 0.842 1.454", "N 0.588 0.841 -1.454", "N 0.588 -1.681 0.000", "N -1.789 -0.001 0.000", "Ga -2.570 0.922 1.600", "Ga -2.570 0.922 -1.600", "Ga -2.570 -1.847 0.000", "Ga 2.596 0.908 1.575", "Ga 2.596 0.908 -1.575", "Ga 2.596 -1.819 0.000", "Ga -0.009 -0.020 -3.173", "Ga -0.010 2.757 -1.570", "Ga -0.009 -0.020 3.173", "Ga -0.010 2.757 1.570", "Ga -0.010 -2.740 -1.602", "Ga -0.010 -2.740 1.603", "N 3.251 -0.001 0.000"]}, "run_times": ["r²SCAN relaxation of the perfect crystal, in the DFT code (4 atoms): 12 s on 8 vCPUs (AMD EPYC).", "a search of a boundary's structures on the learned potential PET-MAD (60 atoms): 46 s on 16 vCPUs (AMD EPYC).", "r²SCAN relaxation of a fault, with single points of it and of the perfect crystal, in the DFT code (60 atoms): 368 s on 16 vCPUs (AMD EPYC).", "a search of a guest's sites and forms on the learned potential PET-MAD (240 atoms): 179 s on 16 vCPUs (AMD EPYC).", "r²SCAN runs of the wide cell without a guest, in the DFT code, 2 runs (240 atoms): 64 to 142 s each on 16 vCPUs (AMD EPYC, Intel Xeon).", "r²SCAN relaxation and single point of a guest at one site, in the DFT code, 6 runs (240 atoms): 825 to 1,167 s each on 16 vCPUs (Intel Xeon).", "HSE06 single points on r²SCAN's structures, in the DFT code (240 atoms): 4,176 s on 32 vCPUs (AMD EPYC 9755).", "PBEsol search for the perfect crystal's volume, in the DFT code (4 atoms): 4 s on 8 vCPUs (AMD EPYC).", "PBEsol single points on r²SCAN's structures, in the DFT code, 3 runs (240 atoms): 245 to 384 s each on 16 vCPUs (Intel Xeon 6975P-C)."]}